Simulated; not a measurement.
{"formula": "ZrB12H12", "space_group": "C2/c", "property": "magnetic ground state among collinear orders", "method": {"name": "r²SCAN", "program": "dft", "known_error": "On insulators without a U in our tests, it told rightly whether a magnet has a net moment or is an antiferromagnet in 124 of 135, missed measured ordered moments by 0.4 μB on average, and gave an order to 9 of 22 that really have none. Its competing phases and elements may have used any of our builds. Put on one zero, their energies agreed within 0.13 meV per atom in nine of ten, but about one magnetic run in fifty ended in another state."}, "notes": ["The moments are spins alone, and a site's is that within a sphere whose radius is about 0.4 of its atom's shortest bond."], "caution": "Some of these results are doubtful; see the notes after them.", "values": {"magnetic_order": "antiferromagnetic", "kind_of_order_is_decided_in_this_method": true, "net_moment_μB_per_formula_unit": 0.0, "site_moments_μB": {"Zr": [0.71, -0.71]}, "list_of_orders": [{"order": "the ground state's order (spins opposed in none of the Zr–Zr pairs at 6.43 Å, all at 7.05 Å and all at 7.38 Å)", "energy_meV_per_magnetic_atom": -4.6}, {"order": "spins opposed in none of the Zr–Zr pairs at 6.43 Å, half at 7.05 Å and half at 7.38 Å", "energy_meV_per_magnetic_atom": -2.3}, {"order": "parallel spins", "energy_meV_per_magnetic_atom": 0}, {"order": "spins opposed in all of the Zr–Zr pairs at 6.43 Å, half at 7.05 Å and all at 7.38 Å", "energy_meV_per_magnetic_atom": 0.8}]}, "structure": {"cell": {"a": 6.433, "b": 12.299, "c": 12.143, "beta": 92.07}, "sites": [["Zr", "4e", 0, 0.1701, 0.25], ["B", "8f", 0.0393, 0.1508, 0.8899], ["B", "8f", 0.0871, 0.0345, 0.8071], ["B", "8f", 0.0917, 0.2675, 0.8072], ["B", "8f", 0.1665, 0.2232, 0.6765], ["B", "8f", 0.1716, 0.079, 0.6749], ["B", "8f", 0.2471, 0.1503, 0.7973], ["H", "8f", 0.0707, 0.1507, -0.0131], ["H", "8f", 0.079, 0.3494, 0.1648], ["H", "8f", 0.1551, 0.0469, 0.3526], ["H", "8f", 0.168, 0.3494, 0.8462], ["H", "8f", 0.2071, 0.4697, 0.3773], ["H", "8f", 0.2096, 0.2274, 0.3797]], "relaxed_in": "r²SCAN", "starting_structure": "a guess, made by putting other elements into another crystal's structure, and relaxing or resizing it with learned potentials"}, "ground_state": {"method": "r²SCAN", "program": "dft", "energy_above_hull_meV_per_atom": 19}, "notes_on_the_results": {"notes": ["By their coarse meshes of k-points, the list's energies can be several meV off.", "Spins are parallel out to 6.94 Å, and opposed in all of the Zr–Zr pairs at 7.05 Å and in all at 7.24 Å. The spins form alternating (001) layers, 6.1 Å apart. With its spins parallel, the net moment is 2.00 μB per formula unit, which counts the spin outside the spheres too.", "This is the lowest state found from 16 collinear starts. The list's distances and energies, per Zr, are from rougher runs with fewer k-points, on the structure relaxed from parallel spins. With the two compared states relaxed and with the full k-points, this state lies 4.7 meV per Zr below parallel spins. The list leaves out further states, from +1.3 up.", "Without a U, the gap in r²SCAN of a compound with moments on an open d shell can be several times too narrow."]}}